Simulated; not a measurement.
{"formula": "RaSn3Br8", "space_group": "R-3m", "property": "effective masses", "method": {"name": "r²SCAN+rVV10 without spin–orbit coupling or phonons, as the bare bands' conductivity masses, averaged over each edge's carriers at 300 K", "program": "The DFT code and BoltzTraP2 26.3.1", "known_error": "In our tests against HSE06 with spin–orbit coupling, r²SCAN's mean masses were 8% off for the electrons of 12 semiconductors and 13% off for the holes of nine, which were mostly too light."}, "notes": ["A carrier's mass is the harmonic mean over directions.", "The distance to the next band is the least at one k-point, among the states within 0.1 eV of the edge.", "Spin–orbit coupling on its heavy atoms can change the masses markedly.", "Coordinates of k are in the reciprocal axes of the conventional cell.", "The remaining notes are on the crystal's structure and ground state.", "Nearly all the compounds of Ra from which the hull is built are copies of like elements' compounds, so a missing competing phase is likelier than usual.", "The gap of a halide in r²SCAN+rVV10 is typically 25 to 35% too narrow, by our tests."], "structure": {"cell": {"a": 9.325, "c": 16.997}, "sites": [["Ra", "3a", 0, 0, 0], ["Sn", "9e", 0.5, 0, 0], ["Br", "6c", 0, 0, 0.24], ["Br", "18h", 0.1525, 0.8475, 0.5803]], "relaxed_in": "r²SCAN+rVV10", "starting_structure": "a guess, made by putting other elements into another crystal's structure, with its cell estimated from like compounds, by learned potentials and a fit to DFT's volumes"}, "values": {"electron_mass_mₑ": 0.83, "electron_masses_by_direction_mₑ": {"in the ab plane": 0.62, "along c": 2.7}, "electron_density_of_states_mass_mₑ": 0.93, "effective_density_of_conduction_states_at_300_K_per_cm3": 2.2e+19, "conduction_bottom_at": "Γ", "distance_to_the_next_conduction_band_eV": 0.57, "hole_mass_mₑ": 1.6, "hole_masses_by_direction_mₑ": {"in the ab plane": 1.5, "along c": 1.7}, "hole_density_of_states_mass_mₑ": 3.9, "effective_density_of_valence_states_at_300_K_per_cm3": 1.9e+20, "valence_top_at": "zone-boundary point k = (0, 0.5, 1)", "distance_to_the_next_valence_band_eV": 0.09}, "ground_state": {"method": "r²SCAN+rVV10", "program": "dft", "energy_above_hull_meV_per_atom": 90, "magnetic_order": "none"}, "run_times": {"this_property": ["r²SCAN+rVV10 single point with band energies, 5 runs (12 atoms, 3×3×3 k-mesh): from 11 s (bands at 26 k-points) to 64 s (bands at 320 k-points) on 16 vCPUs (Intel Xeon), summing to 2.9 min.", "BoltzTraP2, band interpolation and Boltzmann transport (12 atoms, 4 bands, 410 irreducible k-points): 3 s on 4 vCPUs (AMD EPYC).", "Together these used 47 vCPU-minutes."]}}